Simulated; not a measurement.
{"title": "Ordered monolayers of R–SH (R = octadecyl) on bare Mo(110)", "method": "Plane-wave PAW DFT in VASP 6.6.1, at 0 K with no vibrations. rev-vdW-DF2 relaxed the structures, and r²SCAN+rVV10, optB88-vdW and BEEF-vdW are single points on those. The three vdW-DFs use VASP's recommended PAW datasets at 500 eV, and r²SCAN+rVV10 harder ones at 600 eV. The single points have real-space projectors, a dipole correction and on a metal a finer mesh of k-points than the relaxations. Smearing is Gaussian, of 0.15 eV on a metal and otherwise 0.03, and energies are extrapolated to none. At each density, rigid molecules with extended chains were packed from random starts, the learned potential PET-MAD-S with D3 relaxed and varied the best of those, and DFT relaxed the lowest few. The free molecule is the lowest of up to four conformers, with its chain extended.", "known_errors": "This kind of calculation missed our marks against measured monolayers, each of which was compared at its measured density, or else at the one with the lowest energy per molecule. For 33 layers the change of work function was off by 0.5 to 0.6 eV (69 to 87%, by the functional), mostly too negative, which is about as poor as guessing one value. Only 8 of those were measured from a clean face, and there rev-vdW-DF2 was off by 0.4 eV (56%). The tilts of 22 were off by 23° (109%), mostly too large. The thicknesses of 13 were off by 18%, and the densities of 18 by 19%, both mostly too small. The energies are unchecked. A second, harder search of 55 random layers found a packing over 0.1 eV lower for 3 of them, by up to 0.3 eV (16%). It moved their changes of work function, which depend strongly on the packing, by about 0.14 eV (12%) on average, and by up to 1.6 eV. Finer k-points moved 16 layers' energies by at most 0.02 eV (0.3% on average). The layer is a perfect crystal with at most three molecules in its cell, on a flat face. So small a cell can space the heads unevenly, which overstates a layer's crowding. A real layer has disordered chains, domains and pinholes, and may rebuild the face, as thiolates do on Cu, Ag and Au by binding adatoms. The search started from the stated form of the head, with acidic protons free to move, so another form may be lower. No barrier to forming the layer, or to its falling apart, was calculated. The energies leave out the entropy that a gas loses on binding, and any solvent, so they don't by themselves say which density forms. ", "face": {"name": "bare Mo(110)", "made": "The slab was cut from the bulk crystal, with 4 atomic layers. The lowest 2 are held at the bulk's places. It keeps the lattice constants of r²SCAN+rVV10, and was relaxed again in each layer's own cell."}, "molecule": {"formula": "C₁₈H₃₈S", "smiles": "SCCCCCCCCCCCCCCCCCC", "R": "octadecyl"}, "equation": "R–SH → RS* + ½ H₂", "notation": "* marks what is on the face, and a negative energy is downhill from the clean face and the gas. A tilt is from the face's normal, and the thickness runs from the clean face's highest atom to each molecule's highest, both other than H, and is averaged over the cell's molecules. The change of work function is that of the vacuum level over the face, against that under the slab.", "layers": [{"molecules_per_nm²": 4.77, "area_per_molecule_Å²": 21.0, "molecules_in_the_cell": 1, "k_points": "9×10", "energy_of_the_equation_per_molecule_eV": {"rev-vdW-DF2": -3.91, "r²SCAN+rVV10": -4.1, "optB88-vdW": -4.47, "BEEF-vdW": -3.3}, "energy_per_area_in_rev-vdW-DF2_eV_per_nm²": -18.6, "change_of_work_function_eV": {"rev-vdW-DF2": -1.94, "r²SCAN+rVV10": -2.02, "optB88-vdW": -1.9, "BEEF-vdW": -1.79}, "work_function_of_the_clean_slab_eV": {"rev-vdW-DF2": 4.82, "r²SCAN+rVV10": 4.76, "optB88-vdW": 4.85, "BEEF-vdW": 4.79}, "tilt_of_each_tail_degrees": [34], "thickness_Å": 21.2, "gauche_bonds_within_the_cell's_tails": 0, "each_molecule's_bonds_to_the_face_Å": ["S–Mo 2.45, S–Mo 2.48, S–Mo 2.50"], "packings_relaxed_with_the_potential": 55, "DFT's_other_packings_above_it_eV_per_molecule": [0.0, 0.06]}, {"molecules_per_nm²": 4.09, "area_per_molecule_Å²": 24.5, "molecules_in_the_cell": 2, "k_points": "4×9", "energy_of_the_equation_per_molecule_eV": {"rev-vdW-DF2": -3.95, "r²SCAN+rVV10": -4.13, "optB88-vdW": -4.47, "BEEF-vdW": -3.39}, "energy_per_area_in_rev-vdW-DF2_eV_per_nm²": -16.1, "change_of_work_function_eV": {"rev-vdW-DF2": -1.96, "r²SCAN+rVV10": -2.03, "optB88-vdW": -1.93, "BEEF-vdW": -1.81}, "work_function_of_the_clean_slab_eV": {"rev-vdW-DF2": 4.83, "r²SCAN+rVV10": 4.77, "optB88-vdW": 4.85, "BEEF-vdW": 4.8}, "tilt_of_each_tail_degrees": [44, 44], "thickness_Å": 18.8, "gauche_bonds_within_the_cell's_tails": 0, "each_molecule's_bonds_to_the_face_Å": ["S–Mo 2.39, S–Mo 2.41, S–Mo 2.67, S–Mo 2.76", "S–Mo 2.42, S–Mo 2.48, S–Mo 2.49"], "packings_relaxed_with_the_potential": 78, "DFT's_other_packings_above_it_eV_per_molecule": [0.06]}, {"molecules_per_nm²": 3.58, "area_per_molecule_Å²": 28.0, "molecules_in_the_cell": 1, "k_points": "8×8", "energy_of_the_equation_per_molecule_eV": {"rev-vdW-DF2": -4.01, "r²SCAN+rVV10": -4.17, "optB88-vdW": -4.55, "BEEF-vdW": -3.43}, "energy_per_area_in_rev-vdW-DF2_eV_per_nm²": -14.4, "change_of_work_function_eV": {"rev-vdW-DF2": -1.62, "r²SCAN+rVV10": -1.68, "optB88-vdW": -1.58, "BEEF-vdW": -1.47}, "work_function_of_the_clean_slab_eV": {"rev-vdW-DF2": 4.84, "r²SCAN+rVV10": 4.76, "optB88-vdW": 4.85, "BEEF-vdW": 4.79}, "tilt_of_each_tail_degrees": [50], "thickness_Å": 16.9, "gauche_bonds_within_the_cell's_tails": 0, "each_molecule's_bonds_to_the_face_Å": ["S–Mo 2.44, S–Mo 2.48, S–Mo 2.50"], "packings_relaxed_with_the_potential": 74, "DFT's_other_packings_above_it_eV_per_molecule": [0.03, 0.08]}], "between_the_densities": {"molecules_per_nm²_with_the_lowest_energy_per_molecule": {"rev-vdW-DF2": 3.58, "r²SCAN+rVV10": 3.58, "optB88-vdW": 3.58, "BEEF-vdW": 3.58}, "one_density_is_within_0.05_eV_of_the_lowest_in_every_method": true, "energy_of_each_added_molecule_eV": {"from 3.58 to 4.09 per nm²": {"rev-vdW-DF2": -3.5, "r²SCAN+rVV10": -3.9, "optB88-vdW": -4.0, "BEEF-vdW": -3.1}, "from 4.09 to 4.77 per nm²": {"rev-vdW-DF2": -3.7, "r²SCAN+rVV10": -3.9, "optB88-vdW": -4.4, "BEEF-vdW": -2.8}}, "note": "An added molecule's energy is a small difference between two layers, which magnifies their errors several times."}, "structure_of_one_layer": {"molecules_per_nm²": 4.77, "cell_Å": [[0.908, 5.134, 0.0], [-3.63, 2.567, 0.0], [0.0, 0.0, 48.0]], "atoms_Å": ["Mo -2.72 3.85 1.00 held", "Mo -1.82 5.13 3.22 held", "Mo -1.80 1.29 5.44", "Mo -0.90 2.56 7.63", "Mo 0.00 3.85 1.00 held", "Mo 0.00 0.00 3.22 held", "Mo -2.72 3.85 5.46", "Mo -1.81 5.12 7.62", "Mo -1.82 1.28 1.00 held", "Mo -0.91 2.57 3.22 held", "Mo -0.00 3.84 5.45", "Mo 0.00 -0.02 7.62", "S -3.12 4.15 9.44", "C -3.71 4.79 11.11", "C -2.63 5.68 11.72", "C -2.96 6.08 13.17", "C -1.87 6.93 13.82", "C -2.16 7.28 15.27", "C -1.07 8.13 15.93", "C -1.36 8.45 17.40", "C -0.27 9.29 18.06", "C -0.55 9.61 19.53", "C 0.54 10.45 20.20", "C 0.25 10.76 21.66", "C 1.34 11.61 22.33", "C 1.04 11.92 23.80", "C 2.13 12.76 24.47", "C 1.84 13.07 25.94", "C 2.92 13.91 26.62", "C 2.63 14.22 28.09", "C 3.72 15.06 28.75", "H -4.66 5.33 10.94", "H -3.91 3.90 11.72", "H -2.50 6.57 11.09", "H -1.67 5.14 11.70", "H -3.12 5.17 13.77", "H -3.92 6.62 13.20", "H -1.72 7.86 13.23", "H -0.90 6.39 13.76", "H -3.13 7.82 15.34", "H -2.30 6.35 15.85", "H -0.10 7.60 15.85", "H -0.94 9.07 15.37", "H -1.48 7.51 17.96", "H -2.33 8.98 17.48", "H 0.71 8.77 17.98", "H -0.14 10.24 17.50", "H -0.68 8.66 20.09", "H -1.52 10.13 19.61", "H 1.51 9.92 20.12", "H 0.66 11.40 19.64", "H -0.72 11.29 21.74", "H 0.12 9.82 22.22", "H 2.31 11.08 22.26", "H 1.46 12.55 21.77", "H 0.92 10.97 24.36", "H 0.07 12.44 23.88", "H 2.26 13.71 23.91", "H 3.10 12.24 24.39", "H 0.86 13.60 26.01", "H 1.70 12.13 26.49", "H 3.89 13.39 26.54", "H 3.05 14.86 26.06", "H 2.50 13.27 28.64", "H 1.66 14.74 28.16", "H 3.48 15.28 29.80", "H 3.86 16.02 28.22", "H 4.69 14.53 28.73"]}, "run_times": ["rev-vdW-DF2 relaxation of a molecule in VASP, with the learned potential PET-MAD-S choosing the steps, 2 runs (57 atoms): 484 to 577 s each on 32 vCPUs (AMD EPYC).", "single points of a molecule in VASP, in rev-vdW-DF2, optB88-vdW, BEEF-vdW (57 atoms): 556 s on 32 vCPUs (AMD EPYC).", "single points of a molecule in VASP, in r²SCAN+rVV10 (57 atoms): 564 s on 32 vCPUs (AMD EPYC).", "rev-vdW-DF2 relaxation of a molecule in VASP, with the learned potential PET-MAD-S choosing the steps (2 atoms): 160 s on 8 vCPUs (AMD EPYC).", "single points of a molecule in VASP, in rev-vdW-DF2, optB88-vdW, BEEF-vdW (2 atoms): 206 s on 8 vCPUs (AMD EPYC).", "single points of a molecule in VASP, in r²SCAN+rVV10 (2 atoms): 183 s on 8 vCPUs (AMD EPYC).", "search over packings with the learned potential PET-MAD-S and D3, 2 runs (68 to 72 atoms): 276 to 287 s each on 16 vCPUs (AMD EPYC).", "rev-vdW-DF2 relaxation in VASP, with the learned potential PET-MAD-S choosing the steps, 11 runs (68 to 140 atoms): 3,199 to 21,095 s each on 32 vCPUs (AMD EPYC, Intel Xeon).", "rev-vdW-DF2 relaxation in VASP, with the learned potential PET-MAD-S choosing the steps, 10 runs (12 to 28 atoms): 818 to 3,413 s each on 16 vCPUs (AMD EPYC, Intel Xeon).", "single points in VASP, in rev-vdW-DF2, optB88-vdW, BEEF-vdW, 6 runs (68 to 140 atoms): 1,425 to 6,782 s each on 32 vCPUs (AMD EPYC, Intel Xeon).", "single points in VASP, in r²SCAN+rVV10, 6 runs (12 to 140 atoms): 2,198 to 9,174 s each on 32 vCPUs (AMD EPYC, Intel Xeon).", "single points in VASP, in rev-vdW-DF2, with spin, 3 runs (68 to 140 atoms): 969 to 1,652 s each on 32 vCPUs (AMD EPYC).", "single points in VASP, in rev-vdW-DF2, optB88-vdW, BEEF-vdW, 6 runs (12 to 28 atoms): 1,532 to 8,327 s each on 16 vCPUs (AMD EPYC).", "search over packings with the learned potential PET-MAD-S and D3 (140 atoms): 695 s on 32 vCPUs (AMD EPYC)."]}